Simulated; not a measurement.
{"formula": "CsGeP", "space_group": "P6_3mc", "property": "band gap", "method": {"name": "HSE06, without phonons or spin–orbit coupling, but for the values that name the coupling", "program": "dft", "known_error": "In our tests on 27 semiconductors to which it gave under 1 eV, HSE06 missed the measured gap by 0.2 eV on average."}, "structure": {"cell": {"a": 3.831, "c": 13.389}, "sites": [["Cs", "2b", "1/3", "2/3", 0], ["Ge", "2a", 0, 0, 0.22], ["P", "2b", "1/3", "2/3", 0.3025]], "relaxed_in": "r²SCAN+rVV10", "starting_structure": "a guess, made by putting other elements into a structure that a learned potential had relaxed, and scaling its cell"}, "values": {"band_gap_eV": 0.77, "gap_type": "indirect", "valence_top_at": "Γ", "conduction_bottom_at": "M", "least_direct_gap_eV": 0.99, "least_direct_gap_at": "Γ", "band_gap_with_spin_orbit_eV": 0.76}, "ground_state": {"method": "r²SCAN+rVV10", "program": "dft", "energy_above_hull_meV_per_atom": 109, "band_gap_eV": 0.42, "magnetic_order": "none"}, "notes_on_the_results": {"notes": ["The gap with spin–orbit coupling is HSE06's, less the 0.01 eV that the coupling takes from the gap in r²SCAN on this structure."]}, "run_times": {"this_property": ["HSE06 single point with band energies (6 atoms, 98 k-points, bands at 3 k-points): 12 s on 16 vCPUs (AMD EPYC).", "r²SCAN single point, 2 runs (6 atoms): 5 s (72 k-points) and 9 s (300 k-points) on 4 vCPUs (Intel Xeon).", "r²SCAN single point with band energies, 3 runs (6 atoms, 192 k-points): from 11 s (bands at 14 k-points) to 21 s (bands at 78 k-points) on 4 vCPUs (Intel Xeon), summing to 44 s.", "r²SCAN+SOC single point with band energies (6 atoms, 98 k-points, with a search for the band edges over many further k-points): 14 s on 16 vCPUs (Intel Xeon).", "Together these used 11 vCPU-minutes.", "Of these, the runs added for a study of the band edges with spin–orbit coupling (methods run: r²SCAN, r²SCAN+SOC) used 7.6 vCPU-minutes.", "A calculation may also rest on runs that weren't added for it."]}}